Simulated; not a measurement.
{"material": "Pnma LaFeO₃(001) on Fm-3m MgSe(100)", "family": "junctions of semiconductors and insulators", "design": {"substrate": "MgSe", "film": "LaFeO3", "fit": 1}, "method": "One abrupt interface between two stoichiometric slabs in vacuum, at 0 K, with the film strained to the substrate. Indices are on the axes of each space group's standard setting. Each crystal was relaxed beforehand in r²SCAN+rVV10 in VASP. The learned potential PET-MAD ranked its faces and endings, and with D3 chose the arrangement, and but for magnetic metals and some other magnets set the film's thinning and inner displacements and each slab's far face, which DFT holds as they are. r²SCAN+rVV10 in our DFT code (PAW, 480 eV, dipole correction) relaxed up to 6 Å on each side of the interface, and the same atoms of each slab alone, for up to three pairs of endings. The values are those of the pair with the highest work of separation less the cost of its two cuts, which is the potential's less what the bare slabs gain in DFT. Band edges are those of the unstrained bulk crystals in HSE06, plus any spin–orbit shift from r²SCAN in VASP, lined up by the atoms' potentials in each slab's middle, and followed to the interface along any field there.", "check_against_measurements": {"summary": "The valence offsets were compared with published measurements on 103 pairs, whatever face was measured, and the conduction offsets on 40, many of them derived from measured gaps. They were 0.91 and 0.93 eV off (root mean square). Half of the valence offsets were within 0.38 eV, but 19 missed by over 1 eV, and the worst by 3.9 eV. Sorted afterwards, those with a face that is said to be made neutral by a partly filled plane, or with a warning of a field, did no better than predicting no change, and those with a gap of over 6 eV were about 1.2 eV off. The work and the dipole are unchecked. About a fifth of the library was added after this comparison: most of its magnets, ordered alloys and semimetals, every crystal of over 24 atoms, and those with Pr, Nd or a noble gas.", "properties": {"valence offset": {"bar": "missed, with a mean error in a change of 0.92 eV, against a bar of 0.35 and 1.76 for predicting no change", "least_change_taken_as_resolved": "0.95 eV"}, "conduction offset": {"bar": "missed, with a mean error in a change of 0.70 eV, against a bar of 0.35 and 1.42 for predicting no change", "least_change_taken_as_resolved": "0.95 eV"}}}, "known_limit": "Our DFT code often warns that a k-mesh, which is shifted off Γ, lacks the crystal's symmetry. For 107 bulk crystals with that warning, the HSE06 gaps were within 0.1 eV of VASP's. Its effect on the slabs is untested.", "warnings": ["HSE06 can miss a magnet's gap by over 1 eV. It makes those of iron(III)'s and chromium(III)'s oxides too wide, and those of manganese(II)'s compounds too narrow.", "Nothing tests how far the two crystals would react in time, or whether this interface could be grown. Other faces, endings or oxygen contents can give very different values."], "substrate": {"formula": "MgSe", "space_group": "Fm-3m", "lattice_lengths_A": [5.451, 5.451, 5.451], "face": "(100)", "cells_in_the_ending": 1, "outer_planes_before_relaxing": "MgSe, MgSe at 2.7 Å", "on_the_relaxed_bare_face": "each element's outermost atom lies at a depth of 0.0 Å for Se and 0.2 Å for Mg", "hse06_gap_eV": 2.54, "r2scan_rvv10_gap_without_spin_orbit_coupling_eV": 2.47, "spin_orbit_coupling_included": true, "bare_ionisation_energy_eV": 5.51, "bare_electron_affinity_eV": 2.97}, "film": {"formula": "LaFeO3", "space_group": "Pnma", "lattice_lengths_A": [5.544, 7.82, 5.533], "face": "(001)", "cells_in_the_ending": 1, "outer_planes_before_relaxing": "O₂, O at 0.8 Å, La₂Fe₂ at 1.2 Å, O at 1.6 Å", "on_the_relaxed_bare_face": "each element's outermost atom lies at a depth of 0.0 Å for O, 0.9 Å for La and 0.9 Å for Fe", "space_group_note": "The group is that without the spins. The cell was relaxed in a magnetic order of lower symmetry.", "note": "The lattice lengths are the unstrained crystal's, and the bare levels the strained film's.", "hse06_gap_eV": 3.66, "r2scan_rvv10_gap_without_spin_orbit_coupling_eV": 1.7, "spin_orbit_coupling_included": false, "bare_ionisation_energy_eV": 6.27, "bare_electron_affinity_eV": 2.61}, "fit": "2 cells of LaFeO₃(001) on 6 of MgSe(100), with [010] along [011], in 89.1 Å² and 224 atoms; the film is strained by +4.3% and −1.4% in the plane and −0.7% along its normal", "values": {"valence_offset_eV": -1.58, "conduction_offset_eV": -0.46, "work_of_separation_J_per_m2": 1.01, "shortest_distance_across_A": 2.02, "interface_dipole_eV": -0.82, "alignment": "staggered (type II), with the lower conduction edge in LaFeO₃ and the higher valence edge in MgSe"}, "standard_errors": {"valence_offset_eV": 0.07, "conduction_offset_eV": 0.07, "interface_dipole_eV": 0.09, "shortest_distance_across_A": 0.01}, "definitions": {"valence_offset_eV": "The film's valence edge less the substrate's.", "conduction_offset_eV": "The film's conduction edge less the substrate's.", "work_of_separation_J_per_m2": "The energy to part the interface into two relaxed slabs, with the film still strained.", "shortest_distance_across_A": "The shortest distance between an atom of the substrate and one of the film.", "interface_dipole_eV": "How far joining raises the film's levels against the substrate's, from where a common vacuum level puts them.", "standard_errors": "Rough allowances for tied endings, a field in a slab, charge in r²SCAN's bands or a semimetal's gap on the k-mesh. They aren't statistical, and leave out the method's own error."}, "search": ["the learned potential PET-MAD, with D3's dispersion, relaxed 32 placings of 2 pairs of endings, and has a work of separation of 1.13 J/m² for this one", "MgSe ends, before relaxing and in one cell of its face, in MgSe, MgSe at 2.7 Å", "LaFeO₃ ends, before relaxing and in one cell of its face, in O₂, O at 0.8 Å, La₂Fe₂ at 1.2 Å, O at 1.6 Å", "the potential has no spin, and was given Ga in place of Fe"], "other_endings": ["in the same DFT with LaFeO₃ ending in O, O at 0.4 Å, O at 1.1 Å, La₂Fe₂ at 1.6 Å (the cut goes through a plane of O₂, and leaves it partly filled, with O), which ranks 0.00 J/m² behind: valence offset −1.71 eV, conduction offset −0.59 eV, dipole −0.65 eV and work of separation 1.02 J/m², with a bare ionisation energy of 6.57 eV for LaFeO₃ and O–Mg nearest across (its joined cell's furthest atom, of O, moved 2.79 Å; less sure, for a rearranged joined cell)", "another pair of endings ties with the first, in this ranking or in the potential's alone, so its values could have come first"], "bonding": "shortest distance across 2.02 Å (O–Mg, the film's atom first); contacts within 1.17 times their covalent radii and 0.7 Å of both atoms' shortest: O–Mg 4.5 per nm² at 2.02–2.06 Å, La–Se 4.5 per nm² at 3.11–3.23 Å", "magnetism": ["bulk LaFeO₃ is antiferromagnetic, with 4.0 µB on Fe, which came lowest from 4 collinear starts in VASP's r²SCAN before it was relaxed, by 93 meV for each magnetic atom; longer and non-collinear orders weren't tried, and the real crystal's may differ", "in our DFT code's spheres, which differ from VASP's, its magnetic atoms nearest the interface have 3.6 µB on Fe, against 3.6 µB on Fe at the bare face; inside the slab they have 3.8 µB on Fe", "LaFeO₃'s cells are counted as magnetic ones, and its slab's moments needn't cancel", "LaFeO₃'s edges leave out spin–orbit coupling", "with spins started as in the bulk, the joined cell has 0.0 µB, and its parts 0.0"], "moments_of_the_structures_atoms_bohr_magnetons": [0.0, -0.0, 0.0, 0.0, -0.0, 0.0, -0.0, -0.0, 0.0, -0.0, -0.0, 0.0, -0.0, -0.0, 0.0, -0.0, 0.0, 0.0, -0.0, -0.0, -0.0, -0.0, 0.0, -0.0, -0.0, 0.0, 0.0, -0.0, 0.0, -0.0, 0.0, 0.0, -0.0, 0.0, -0.0, -0.0, 0.0, -0.0, -0.0, 0.0, -0.0, -0.0, 0.0, -0.0, -0.0, -0.0, 0.0, -0.0, -0.0, 0.0, -0.0, -0.0, 0.0, -0.0, 0.0, -0.0, -0.0, -0.0, -0.0, -0.0, 0.0, -0.0, -0.0, 0.0, -0.0, -0.0, -0.0, -0.0, -0.0, -0.0, 0.0, 0.0, -0.0, -0.0, 0.0, -0.0, -0.0, 0.0, -0.0, -0.0, 0.0, -0.0, 0.0, -0.0, -0.19, 0.19, -0.0, -0.0, 3.61, -3.61, 0.0, -0.0, 0.07, -0.06, -0.09, 0.09, 0.0, -0.0, -3.75, 3.75, 0.0, -0.0, -0.01, 0.01, 0.0, -0.01, 0.0, -0.0, 3.76, -3.78, -0.0, 0.01, 0.01, -0.01, -0.01, 0.01, -0.0, 0.0, -3.77, 3.78, 0.0, -0.0, -0.01, 0.02, 0.01, -0.01, 0.0, -0.0, 3.76, -3.77, -0.0, 0.0, 0.0, -0.01, -0.02, 0.02, -0.0, 0.0, -3.73, 3.73, 0.0, 0.0, -0.1, 0.1, 0.03, -0.03, 0.0, 0.0, 3.58, -3.58, 0.0, 0.0, -0.13, 0.13, -0.19, 0.19, -0.0, -0.0, 3.61, -3.61, 0.0, -0.0, 0.07, -0.06, -0.09, 0.09, 0.0, -0.0, -3.75, 3.75, 0.0, -0.0, -0.01, 0.01, 0.0, -0.01, 0.0, -0.0, 3.76, -3.78, -0.0, 0.01, 0.01, -0.02, -0.01, 0.01, -0.0, 0.0, -3.77, 3.78, 0.0, -0.0, -0.0, 0.01, 0.01, -0.02, 0.0, -0.0, 3.77, -3.78, -0.0, 0.0, -0.0, -0.0, 0.01, -0.01, -0.0, -0.0, -3.76, 3.75, 0.0, 0.0, -0.08, 0.08, 0.05, -0.04, 0.0, -0.0, 3.64, -3.63, 0.0, 0.0, -0.16, 0.16], "structure": {"cell_A": [[7.709, 0.0, 0.0], [0.0, 11.563, 0.0], [0.0, 0.0, 50.4]], "symbols": "Mg Se Mg Se Mg Se Mg Se Mg Se Mg Se Mg Se Mg Se Mg Se Mg Se Mg Se Mg Se Mg Se Mg Se Mg Se Mg Se Mg Se Mg Se Mg Se Mg Se Mg Se Mg Se Mg Se Mg Se Mg Se Mg Se Mg Se Mg Se Mg Se Mg Se Mg Se Mg Se Mg Se Mg Se Mg Se Mg Se Mg Se Mg Se Mg Se Mg Se Mg Se Mg Se O O O La Fe Fe La O O O O O O La Fe Fe La O O O O O O La Fe Fe La O O O O O O La Fe Fe La O O O O O O La Fe Fe La O O O O O O La Fe Fe La O O O O O O La Fe Fe La O O O O O O La Fe Fe La O O O O O O La Fe Fe La O O O O O O La Fe Fe La O O O O O O La Fe Fe La O O O O O O La Fe Fe La O O O O O O La Fe Fe La O O O O O O La Fe Fe La O O O", "substrate_atoms": 84, "positions_from_the_learned_potential_A": [[0.01, 3.85, 6.93], [1.93, 1.92, 6.72], [1.93, 1.93, 9.45], [7.71, 3.85, 9.56], [0.0, 3.85, 12.25], [1.93, 1.93, 12.25], [1.93, 1.93, 14.97], [0.0, 3.85, 14.97], [0.0, 3.85, 17.7], [1.93, 1.93, 17.7], [1.93, 1.91, 20.41], [7.7, 3.87, 20.27], [0.06, 0.2, 23.29], [1.94, 2.07, 23.04], [0.01, 7.71, 6.93], [1.93, 5.77, 6.72], [1.93, 5.78, 9.45], [7.71, 7.71, 9.56], [0.0, 7.71, 12.25], [1.93, 5.78, 12.25], [1.93, 5.78, 14.97], [0.0, 7.71, 14.97], [0.0, 7.71, 17.7], [1.93, 5.78, 17.7], [1.93, 5.81, 20.4], [7.71, 7.72, 20.54], [7.68, 3.8, 22.8], [1.94, 5.58, 23.06], [0.01, 11.56, 6.93], [1.93, 9.63, 6.72], [1.93, 9.64, 9.45], [7.71, 11.56, 9.56], [0.0, 11.56, 12.25], [1.93, 9.64, 12.25], [1.93, 9.64, 14.97], [0.0, 11.56, 14.97], [0.0, 11.56, 17.7], [1.93, 9.64, 17.7], [1.92, 9.63, 20.56], [0.02, 11.54, 20.47], [0.06, 7.57, 23.4], [1.91, 9.64, 23.45], [3.86, 3.85, 6.93], [5.79, 1.92, 6.72], [5.78, 1.93, 9.45], [3.85, 3.85, 9.56], [3.85, 3.85, 12.25], [5.78, 1.93, 12.25], [5.78, 1.93, 14.97], [3.85, 3.85, 14.97], [3.85, 3.85, 17.7], [5.78, 1.93, 17.7], [5.79, 1.88, 20.41], [3.87, 3.87, 20.26], [3.79, 0.11, 23.26], [5.77, 2.0, 23.05], [3.86, 7.71, 6.93], [5.79, 5.77, 6.72], [5.78, 5.78, 9.45], [3.85, 7.71, 9.56], [3.85, 7.71, 12.25], [5.78, 5.78, 12.25], [5.78, 5.78, 14.97], [3.85, 7.71, 14.97], [3.85, 7.71, 17.7], [5.78, 5.78, 17.7], [5.78, 5.83, 20.42], [3.86, 7.72, 20.55], [3.89, 3.8, 22.77], [5.78, 5.63, 23.17], [3.86, 11.56, 6.93], [5.79, 9.63, 6.72], [5.78, 9.64, 9.45], [3.85, 11.56, 9.56], [3.85, 11.56, 12.25], [5.78, 9.64, 12.25], [5.78, 9.64, 14.97], [3.85, 11.56, 14.97], [3.85, 11.56, 17.7], [5.78, 9.64, 17.7], [5.79, 9.65, 20.6], [3.84, 11.53, 20.47], [3.8, 7.57, 23.43], [5.79, 9.69, 23.4], [7.69, 10.33, 43.68], [3.91, 10.32, 43.66], [1.94, 8.11, 43.05], [5.8, 11.47, 42.79], [3.82, 8.69, 42.73], [0.08, 8.7, 42.75], [1.95, 11.31, 42.74], [5.81, 2.46, 42.69], [0.15, 0.99, 41.56], [3.75, 1.0, 41.57], [0.31, 9.59, 41.1], [3.6, 9.58, 41.07], [5.8, 11.07, 40.42], [1.94, 2.33, 40.09], [3.89, 11.25, 40.02], [0.01, 11.25, 40.03], [5.81, 8.53, 40.03], [1.95, 11.4, 39.71], [7.41, 1.28, 38.81], [4.19, 1.33, 38.84], [7.44, 9.95, 38.51], [4.18, 10.03, 38.47], [1.95, 8.45, 37.71], [5.8, 11.48, 37.35], [3.87, 8.35, 37.3], [0.01, 8.35, 37.3], [1.94, 11.0, 37.25], [5.79, 2.46, 36.89], [0.3, 0.96, 36.09], [3.56, 0.88, 36.13], [0.3, 9.63, 35.76], [3.56, 9.56, 35.72], [5.79, 11.14, 34.96], [1.94, 2.33, 34.6], [3.87, 11.24, 34.55], [0.01, 11.24, 34.55], [5.8, 8.59, 34.5], [1.95, 11.33, 34.14], [7.44, 1.28, 33.35], [4.18, 1.36, 33.38], [7.44, 9.95, 33.01], [4.18, 10.03, 32.97], [1.95, 8.45, 32.21], [5.8, 11.48, 31.86], [3.87, 8.35, 31.8], [0.01, 8.35, 31.8], [1.94, 11.0, 31.76], [5.79, 2.46, 31.39], [0.3, 0.96, 30.6], [3.56, 0.88, 30.64], [0.25, 9.62, 30.29], [3.62, 9.59, 30.27], [5.79, 11.19, 29.38], [1.93, 2.35, 29.09], [3.84, 11.25, 29.1], [0.0, 11.29, 29.09], [5.8, 8.65, 29.03], [1.91, 11.24, 28.81], [7.63, 1.4, 27.96], [3.91, 1.31, 28.01], [7.5, 10.03, 27.49], [4.06, 10.04, 27.5], [1.92, 8.61, 26.82], [5.78, 11.17, 26.17], [3.84, 8.28, 26.57], [0.02, 8.27, 26.55], [1.9, 11.03, 26.4], [5.66, 2.21, 26.3], [0.1, 0.65, 25.29], [3.72, 0.45, 25.26], [7.69, 4.55, 43.68], [3.91, 4.54, 43.66], [1.94, 2.33, 43.05], [5.8, 5.69, 42.79], [3.82, 2.91, 42.73], [0.08, 2.92, 42.75], [1.95, 5.53, 42.74], [5.81, 8.24, 42.69], [0.15, 6.78, 41.56], [3.75, 6.78, 41.57], [0.31, 3.81, 41.1], [3.6, 3.79, 41.07], [5.8, 5.29, 40.42], [1.94, 8.11, 40.09], [3.89, 5.47, 40.02], [0.01, 5.46, 40.03], [5.81, 2.75, 40.03], [1.95, 5.61, 39.71], [7.41, 7.06, 38.81], [4.19, 7.11, 38.84], [7.44, 4.17, 38.51], [4.18, 4.25, 38.47], [1.95, 2.67, 37.71], [5.8, 5.69, 37.35], [3.87, 2.57, 37.3], [0.01, 2.57, 37.3], [1.94, 5.22, 37.25], [5.79, 8.24, 36.89], [0.3, 6.74, 36.09], [3.56, 6.67, 36.13], [0.3, 3.85, 35.76], [3.56, 3.77, 35.72], [5.79, 5.35, 34.96], [1.94, 8.11, 34.6], [3.87, 5.46, 34.55], [0.01, 5.46, 34.55], [5.8, 2.8, 34.5], [1.95, 5.55, 34.14], [7.44, 7.06, 33.35], [4.18, 7.14, 33.38], [7.44, 4.17, 33.01], [4.18, 4.25, 32.97], [1.95, 2.67, 32.21], [5.8, 5.69, 31.86], [3.87, 2.57, 31.8], [0.01, 2.57, 31.8], [1.94, 5.22, 31.76], [5.79, 8.24, 31.39], [0.3, 6.74, 30.6], [3.56, 6.67, 30.64], [0.3, 3.85, 30.21], [3.59, 3.81, 30.21], [5.85, 5.26, 29.36], [1.95, 8.16, 29.22], [3.85, 5.46, 29.02], [0.03, 5.53, 29.16], [5.72, 2.8, 28.87], [1.87, 5.49, 28.63], [7.45, 7.07, 28.0], [4.06, 7.19, 28.11], [7.53, 4.13, 26.74], [4.13, 4.44, 27.39], [2.07, 2.7, 26.42], [5.8, 5.85, 26.26], [3.82, 2.08, 26.24], [7.64, 2.3, 26.26], [1.95, 5.26, 26.2], [5.79, 8.41, 26.39], [0.18, 6.94, 25.28], [3.71, 6.93, 25.32]], "relaxed_positions_A": [[0.01, 3.85, 6.93], [1.93, 1.92, 6.72], [1.93, 1.93, 9.45], [7.71, 3.85, 9.56], [0.0, 3.85, 12.25], [1.93, 1.93, 12.25], [1.93, 1.93, 14.97], [0.0, 3.85, 14.97], [0.0, 3.85, 17.7], [1.93, 1.93, 17.7], [1.93, 1.9, 20.41], [7.69, 3.87, 20.28], [0.06, 0.16, 23.31], [1.93, 2.05, 23.05], [0.01, 7.71, 6.93], [1.93, 5.77, 6.72], [1.93, 5.78, 9.45], [7.71, 7.71, 9.56], [0.0, 7.71, 12.25], [1.93, 5.78, 12.25], [1.93, 5.78, 14.97], [0.0, 7.71, 14.97], [0.0, 7.71, 17.7], [1.93, 5.78, 17.7], [1.93, 5.8, 20.41], [7.71, 7.72, 20.58], [7.68, 3.79, 22.8], [1.93, 5.57, 23.11], [0.01, 11.56, 6.93], [1.93, 9.63, 6.72], [1.93, 9.64, 9.45], [7.71, 11.56, 9.56], [0.0, 11.56, 12.25], [1.93, 9.64, 12.25], [1.93, 9.64, 14.97], [0.0, 11.56, 14.97], [0.0, 11.56, 17.7], [1.93, 9.64, 17.7], [1.93, 9.63, 20.55], [0.02, 11.53, 20.49], [0.06, 7.55, 23.45], [1.93, 9.63, 23.51], [3.86, 3.85, 6.93], [5.79, 1.92, 6.72], [5.78, 1.93, 9.45], [3.85, 3.85, 9.56], [3.85, 3.85, 12.25], [5.78, 1.93, 12.25], [5.78, 1.93, 14.97], [3.85, 3.85, 14.97], [3.85, 3.85, 17.7], [5.78, 1.93, 17.7], [5.78, 1.87, 20.41], [3.87, 3.87, 20.28], [3.79, 0.17, 23.32], [5.78, 1.99, 23.07], [3.86, 7.71, 6.93], [5.79, 5.77, 6.72], [5.78, 5.78, 9.45], [3.85, 7.71, 9.56], [3.85, 7.71, 12.25], [5.78, 5.78, 12.25], [5.78, 5.78, 14.97], [3.85, 7.71, 14.97], [3.85, 7.71, 17.7], [5.78, 5.78, 17.7], [5.78, 5.83, 20.42], [3.85, 7.72, 20.58], [3.88, 3.79, 22.8], [5.78, 5.62, 23.2], [3.86, 11.56, 6.93], [5.79, 9.63, 6.72], [5.78, 9.64, 9.45], [3.85, 11.56, 9.56], [3.85, 11.56, 12.25], [5.78, 9.64, 12.25], [5.78, 9.64, 14.97], [3.85, 11.56, 14.97], [3.85, 11.56, 17.7], [5.78, 9.64, 17.7], [5.78, 9.65, 20.61], [3.84, 11.53, 20.5], [3.79, 7.55, 23.46], [5.78, 9.69, 23.42], [7.68, 10.34, 43.72], [3.91, 10.33, 43.7], [1.93, 8.12, 43.1], [5.8, 11.48, 42.83], [3.81, 8.7, 42.77], [0.07, 8.71, 42.8], [1.94, 11.32, 42.78], [5.8, 2.47, 42.73], [0.14, 1.01, 41.6], [3.74, 1.01, 41.62], [0.3, 9.6, 41.15], [3.59, 9.59, 41.12], [5.79, 11.08, 40.46], [1.93, 2.34, 40.13], [3.88, 11.27, 40.06], [-0.0, 11.26, 40.07], [5.8, 8.54, 40.07], [1.94, 11.41, 39.75], [7.41, 1.29, 38.86], [4.18, 1.34, 38.88], [7.43, 9.96, 38.55], [4.17, 10.04, 38.51], [1.94, 8.46, 37.75], [5.79, 11.49, 37.39], [3.86, 8.36, 37.34], [0.01, 8.36, 37.34], [1.93, 11.01, 37.29], [5.78, 2.47, 36.93], [0.29, 0.97, 36.14], [3.55, 0.9, 36.18], [0.29, 9.64, 35.8], [3.55, 9.57, 35.76], [5.78, 11.15, 35.0], [1.93, 2.34, 34.64], [3.86, 11.25, 34.6], [0.01, 11.25, 34.6], [5.79, 8.6, 34.54], [1.94, 11.35, 34.18], [7.43, 1.29, 33.39], [4.17, 1.37, 33.43], [7.43, 9.96, 33.05], [4.17, 10.04, 33.02], [1.94, 8.46, 32.26], [5.79, 11.49, 31.9], [3.86, 8.36, 31.85], [0.01, 8.36, 31.85], [1.93, 11.01, 31.8], [5.78, 2.47, 31.44], [0.29, 0.97, 30.64], [3.55, 0.9, 30.68], [0.28, 9.64, 30.31], [3.58, 9.6, 30.28], [5.78, 11.19, 29.48], [1.92, 2.36, 29.13], [3.85, 11.27, 29.11], [0.01, 11.29, 29.11], [5.79, 8.7, 29.06], [1.93, 11.35, 28.8], [7.58, 1.42, 28.01], [3.98, 1.43, 28.03], [7.48, 10.11, 27.51], [4.08, 10.11, 27.5], [1.93, 8.62, 26.85], [5.78, 11.26, 26.17], [3.84, 8.31, 26.57], [0.01, 8.31, 26.56], [1.93, 11.07, 26.4], [5.78, 2.4, 26.29], [0.11, 0.61, 25.32], [3.74, 0.62, 25.33], [7.68, 4.56, 43.72], [3.91, 4.55, 43.7], [1.93, 2.34, 43.1], [5.8, 5.7, 42.83], [3.81, 2.92, 42.77], [0.07, 2.93, 42.8], [1.94, 5.54, 42.78], [5.8, 8.25, 42.73], [0.14, 6.79, 41.6], [3.74, 6.79, 41.62], [0.3, 3.82, 41.15], [3.59, 3.81, 41.12], [5.79, 5.3, 40.46], [1.93, 8.12, 40.13], [3.88, 5.48, 40.06], [-0.0, 5.47, 40.07], [5.8, 2.76, 40.07], [1.94, 5.63, 39.75], [7.41, 7.08, 38.86], [4.18, 7.12, 38.88], [7.43, 4.18, 38.55], [4.17, 4.26, 38.51], [1.94, 2.68, 37.75], [5.79, 5.71, 37.39], [3.86, 2.58, 37.34], [0.01, 2.58, 37.34], [1.93, 5.23, 37.29], [5.78, 8.25, 36.93], [0.29, 6.76, 36.14], [3.55, 6.68, 36.18], [0.29, 3.86, 35.8], [3.55, 3.79, 35.76], [5.78, 5.37, 35.0], [1.93, 8.12, 34.64], [3.86, 5.47, 34.6], [0.01, 5.47, 34.6], [5.79, 2.81, 34.54], [1.94, 5.56, 34.18], [7.43, 7.07, 33.39], [4.17, 7.15, 33.43], [7.43, 4.18, 33.05], [4.17, 4.26, 33.02], [1.94, 2.68, 32.26], [5.79, 5.71, 31.9], [3.86, 2.58, 31.85], [0.01, 2.58, 31.85], [1.93, 5.23, 31.8], [5.78, 8.25, 31.44], [0.29, 6.76, 30.64], [3.55, 6.68, 30.68], [0.31, 3.85, 30.26], [3.56, 3.81, 30.23], [5.78, 5.29, 29.44], [1.93, 8.12, 29.24], [3.85, 5.45, 29.06], [0.0, 5.46, 29.06], [5.79, 2.85, 28.94], [1.93, 5.58, 28.67], [7.47, 7.17, 28.06], [4.1, 7.18, 28.09], [7.48, 4.34, 27.31], [4.08, 4.35, 27.31], [1.93, 2.76, 26.51], [5.78, 5.87, 26.31], [3.87, 2.32, 26.35], [7.69, 2.32, 26.34], [1.93, 5.34, 26.28], [5.78, 8.43, 26.4], [0.15, 6.88, 25.35], [3.7, 6.88, 25.36]], "largest_force_eV_per_A": 0.048}, "run_times": ["structure search with the learned potential PET-MAD and D3 (224 atoms): 590 s on 16 vCPUs (AMD EPYC).", "r²SCAN+rVV10 potentials and edges of a bulk crystal in our DFT code, 2 runs (2 to 20 atoms): 5 to 11 s each on 16 vCPUs (AMD EPYC).", "HSE06 band edges of a bulk crystal in our DFT code, 2 runs (2 to 20 atoms): 6 to 29 s each on 16 vCPUs (AMD EPYC).", "r²SCAN+rVV10 relaxation of a slab in our DFT code, 8 runs (84 to 224 atoms): 126 to 4,389 s each on 16 vCPUs (AMD EPYC, Intel Xeon).", "r²SCAN+rVV10 single point of a slab in our DFT code, 2 runs (224 atoms): 640 to 828 s each on 60 vCPUs (Intel Xeon).", "r²SCAN+rVV10 single point of a slab in our DFT code, 3 runs (84 to 140 atoms): 71 to 496 s each on 16 vCPUs (Intel Xeon)."]}